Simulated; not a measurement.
{"property": "binding of a point defect to a dislocation", "host": "Mo", "host_structure": "bcc", "dislocation": "1/2⟨111⟩ edge dislocation", "burgers_vector": "1/2⟨111⟩, 2.71 Å long", "line": "⟨112⟩", "glide_plane": "{110}", "defect": "Ga in place of Mo", "series": ["Substitutes for Mo, and its vacancy, at the 1/2⟨111⟩ edge dislocation in Mo, by defect", "Ga in place of Mo at the dislocations of Mo, by dislocation", "Substitutional Ga at the 1/2⟨111⟩ edge dislocation in bcc elements, by host"], "definition": "The defect's energy in the perfect crystal less that at its best place found at the core, each over the same cell without it, so that a positive value means attraction. The defect is defined by the atoms added and removed, and may take any shape.", "cell": "A periodic cell of 609 atoms, 7.7 Å long along the line, has two straight dislocations of opposite sign. Each lies 24 Å from the nearest other, and the cell was strained to cancel its mean normal stresses across the line, which leaves shear stresses of up to 0.1 GPa. One dislocation takes the defect.", "method": "Plane-wave PAW DFT in our DFT code, at 0 K, with no vibrations or spin–orbit coupling. Every run has a cutoff of 330 eV (the middle of its fade, and below the program's default for many elements) and Gaussian smearing of 0.25 eV. PBEsol relaxed the structures, at its own lattice. The values in r²SCAN and RPBE are single points on those, scaled to each one's own volume. Each supercell's energy follows our DFT code's search for lower electronic states, magnetic ones included. The reference is a perfect supercell of 216 atoms with the same length along the line. Forces are under 0.02 eV/Å, with the atoms over 11 Å across the line from the defect held, on a 1×1×2 k-mesh that is shifted by a quarter step. Half-shifted meshes of 2×2×8 and 3×3×8 in the two cells, run from the same moments with no new search, change PBEsol's binding by +0.14 eV, which is added to each method's value. They also decide between places within 0.08 eV.", "search": "At the core the learned potential PET-MAD made 48 relaxations, from unlike sites and from random leaps. DFT relaxed 6 structures: the lowest of those and some sites picked for their strain or bonding. The perfect crystal was searched likewise, with 1 in DFT.", "known_errors": "This kind of calculation narrowly missed its check against measurements. r²SCAN gave 9 of 13 bindings within a factor of 1.5 (median error 18%), while H in Al, N in Fe, O in Ta and Ag in Al were 36 to 70% too weak. Differences between like cases had 13 of 16 signs right, but a median error of 53%, where 50% was allowed. That covers only the hosts Al, Fe, Ni, Cu, Ag, Ta and W. In a test with embedded-atom potentials, this cell bound a vacancy 6% more strongly in W and 2% more strongly in Fe than a cell over twice as wide. In 5 DFT repeats, a line at least half as long again changed the binding by 0.015 eV (3%) on average. In 11 random cases, a search twice as wide and from another seed changed none by over 0.03 eV (3%). On nine bindings in Al, Cu, Mo and W, eight of them in smaller cells, r²SCAN in VASP differed by 0.012 eV (2%) on average, and by at most 0.035 eV (9%). On 27 in Al, Nb and Ta it differed by 0.029 eV (4%) on average, and most for Fe, whose moments differed too: by 0.12 eV (14%) in Ta, and by 0.23 eV in Nb, where our DFT code found no binding. In 58 tests of r²SCAN, PBEsol and RPBE on small cells, these settings gave forces within 0.5% of those at 600 eV with the default cores.", "binding_energy_eV": {"PBEsol": 0.71, "r²SCAN": 0.78, "RPBE": 0.67}, "agreement": "All find attraction. They span 0.11 eV, or 15% of their mean size.", "by_place": {"about": "PBEsol's binding at each unlike place that it relaxed, on the relaxations' mesh, plus the finer meshes' change of the best place's binding. So the other rows can be 0.1 eV off.", "columns": ["x from the core's middle (Å)", "y", "the clean site's volume (% over the crystal's)", "nearest atoms", "binding (eV)"], "rows": [[-0.2, -0.7, -3.3, "12 Mo at 2.49–3.03 Å", 0.71], [0.7, -0.7, -3.4, "12 Mo at 2.48–3.05 Å", 0.68], [-1.9, -0.6, -2.7, "12 Mo at 2.49–3.10 Å", 0.55], [0.3, 1.8, 15.5, "12 Mo at 2.68–3.32 Å", 0.43], [-0.2, -2.9, -4.9, "14 Mo at 2.62–3.08 Å", 0.11], [-4.7, -13.9, 0.0, "14 Mo at 2.73–3.12 Å", -0.01, "between the dislocations"]]}, "structures_in_PBEsol": {"about": "Of the main states. Atoms are given in Å from the guest, with z along the line, and at the core y normal to {110}. The crystal's nearest neighbours are 2.71 Å apart. A Löwdin charge depends on its basis, and suits only a comparison of the two places.", "clean_core": {"atoms_unlike_the_crystal's_by_common_neighbour_analysis_in_7.67_ang_of_line": {"other": 12}}, "at_the_core": {"ang_from_the_core's_middle": 0.7, "side": "the extra half-plane's (compressed)", "clean_site's_Voronoi_volume_percent_over_the_crystal's": -3.3, "nearest_atoms": "12 Mo at 2.49–3.03 Å", "ang_off_its_site": 0.03, "host_atoms_that_moved_over_0.3_bonds": 0, "Lowdin_charge_e": -0.85, "moment_added_to_the_cell_muB": 0.0, "atoms": ["Ga 0.00 0.00 0.00", "Mo 2.48 0.14 0.09", "Mo -2.48 0.16 -0.07", "Mo 0.87 -2.21 -1.27", "Mo -0.87 -2.20 1.28", "Mo -0.81 0.04 -2.59", "Mo 0.81 0.03 2.59", "Mo 0.57 2.35 1.28", "Mo -0.62 2.35 -1.27", "Mo 1.61 0.07 -2.45", "Mo -1.61 0.08 2.46", "Mo -1.71 -2.14 -1.27", "Mo 1.70 -2.15 1.28", "Mo 2.69 2.45 -1.23", "Mo -2.72 2.47 1.25"]}, "in_the_perfect_crystal": {"nearest_atoms": "14 Mo at 2.74–3.09 Å", "ang_off_its_site": 0.0, "host_atoms_that_moved_over_0.3_bonds": 0, "Lowdin_charge_e": -0.83, "moment_added_to_the_cell_muB": 0.0, "atoms": ["Ga 0.00 0.00 0.00", "Mo -0.91 2.24 1.29", "Mo 0.91 -2.24 -1.29", "Mo -0.92 0.00 -2.58", "Mo 0.92 0.00 2.59", "Mo -2.74 0.00 -0.01", "Mo -0.91 -2.24 1.29", "Mo 0.91 2.24 -1.29", "Mo 2.74 0.00 0.01", "Mo -1.79 0.00 2.52", "Mo 1.79 0.00 -2.52", "Mo 1.79 -2.19 1.27", "Mo -1.78 2.19 -1.27", "Mo 1.79 2.19 1.26", "Mo -1.79 -2.19 -1.26"]}}, "run_times": ["PBEsol relaxation of the host alone in the dipole's cell, with a search for lower electronic states, in our DFT code (609 atoms): 185 s on one H200.", "a search of a defect's sites and shapes, with the learned potential PET-MAD, 2 runs (216 to 609 atoms): 46 to 199 s each on 16 vCPUs (AMD EPYC, Intel Xeon).", "PBEsol relaxation of the defect in the dipole's cell, with a search for lower electronic states, in our DFT code, 4 runs (609 atoms): 158 to 173 s each on one H100.", "PBEsol relaxation of the defect in the dipole's cell, with a search for lower electronic states, in our DFT code, 2 runs (609 atoms): 160 to 169 s each on one H200.", "PBEsol single point of the host alone in the dipole's cell, on a finer mesh, in our DFT code (609 atoms): 98 s on one H100.", "PBEsol single point of the defect in the dipole's cell, on a finer mesh, in our DFT code, 2 runs (609 atoms): 108 to 110 s each on one H100.", "r²SCAN single point of the defect in the dipole's cell, with a search for lower electronic states, in our DFT code (609 atoms): 340 s on one H100.", "r²SCAN single point of the host alone in the dipole's cell, with a search for lower electronic states, in our DFT code (609 atoms): 339 s on one H100.", "RPBE single point of the defect in the dipole's cell, with a search for lower electronic states, in our DFT code (609 atoms): 139 s on one H100.", "RPBE single point of the host alone in the dipole's cell, with a search for lower electronic states, in our DFT code (609 atoms): 151 s on one H200.", "PBEsol relaxation of the host alone in the perfect supercell, with a search for lower electronic states, in our DFT code (216 atoms): 730 s on 16 vCPUs (AMD EPYC).", "PBEsol relaxation of the defect in the perfect supercell, with a search for lower electronic states, in our DFT code (216 atoms): 1,179 s on 16 vCPUs (AMD EPYC).", "PBEsol single point of the host alone in the perfect supercell, on a finer mesh, in our DFT code (216 atoms): 25 s on one H200.", "PBEsol single point of the defect in the perfect supercell, on a finer mesh, in our DFT code (216 atoms): 27 s on one H200.", "r²SCAN single point of the defect in the perfect supercell, with a search for lower electronic states, in our DFT code (216 atoms): 1,967 s on 16 vCPUs (AMD EPYC).", "r²SCAN single point of the host alone in the perfect supercell, with a search for lower electronic states, in our DFT code (216 atoms): 1,361 s on 16 vCPUs (AMD EPYC).", "RPBE single point of the defect in the perfect supercell, with a search for lower electronic states, in our DFT code (216 atoms): 1,172 s on 16 vCPUs (AMD EPYC).", "RPBE single point of the host alone in the perfect supercell, with a search for lower electronic states, in our DFT code (216 atoms): 723 s on 16 vCPUs (AMD EPYC)."]}